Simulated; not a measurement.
{"series": "Wet etching by HF with H₃O⁺, with 3 further water molecules: Si(NH₂)–NHSiH₃, with NH₂ or NHSiH₃ on the centre", "what_changes": "the number of NHSiH₃ groups on the centre", "about": "These values are gathered from the members' own records, and the series may have further members that aren't given here. A pair of members is compared in the methods that have both. The methods disagree on it if two put it in opposite orders, each by more than any stated margin, and it's otherwise too close to tell if one is within that margin. Signs are counted likewise. A percentage is null where the mean size is within the margin. Agreement between methods doesn't show that they're right.", "quantities": [{"quantity": "the free-energy barrier at 25 °C, in kJ/mol, as the largest rise from the separate reactants, their complex or an intermediate", "methods_and_checks": ["Each cluster is a free molecule, whose name gives the bond that breaks after a dash, or as atoms 1 and 2 of its SMILES, and one step's rate isn't a film's etch rate. The functionals' values are def2-TZVPD single points by PySCF 2.15.1, in SMD water unless another continuum is named, on B3LYP-D4's structures, which a learned potential proposed, and with B3LYP-D4's vibrations. Any CCSD(T) is Psi4 1.11's DLPNO, with MP2's correction to the basis limit and ωB97M-V's solvation. The separate reactants are the cluster alone, and the etchant with its waters, each at 1 mol/L but for water, which is pure. Every method's barrier is along the path whose top is the lowest found by ωB97M-V, though it may start from a minimum beside that path, and every method's highest free energy is on that same path, which needn't be the lowest by the other methods. These calculations missed their check against measurements. ωB97M-V's barriers are 13 kJ/mol (17%) off on average for molecules in water, and order 49 of 53 clearly different pairs rightly, but its differences are about as far off as the measured ones are large. Against films' etch rates it's 27 kJ/mol (30%) off for Si, Ge and their compounds, and 44 (54%) too low for metals' oxides. It orders only 24 of 35 clear pairs of films rightly, and wrongly makes nitride faster than silica in dilute HF, and Ge slower than Si in H₂O₂.", "The etchant's parts start together, and the cost of bringing them together from a dilute bath is left out."]}, {"quantity": "the path's highest free energy above the separate reactants at 25 °C, in kJ/mol", "methods_and_checks": ["Each cluster is a free molecule, whose name gives the bond that breaks after a dash, or as atoms 1 and 2 of its SMILES, and one step's rate isn't a film's etch rate. The functionals' values are def2-TZVPD single points by PySCF 2.15.1, in SMD water unless another continuum is named, on B3LYP-D4's structures, which a learned potential proposed, and with B3LYP-D4's vibrations. Any CCSD(T) is Psi4 1.11's DLPNO, with MP2's correction to the basis limit and ωB97M-V's solvation. The separate reactants are the cluster alone, and the etchant with its waters, each at 1 mol/L but for water, which is pure. Every method's barrier is along the path whose top is the lowest found by ωB97M-V, though it may start from a minimum beside that path, and every method's highest free energy is on that same path, which needn't be the lowest by the other methods. These calculations missed their check against measurements. ωB97M-V's barriers are 13 kJ/mol (17%) off on average for molecules in water, and order 49 of 53 clearly different pairs rightly, but its differences are about as far off as the measured ones are large. Against films' etch rates it's 27 kJ/mol (30%) off for Si, Ge and their compounds, and 44 (54%) too low for metals' oxides. It orders only 24 of 35 clear pairs of films rightly, and wrongly makes nitride faster than silica in dilute HF, and Ge slower than Si in H₂O₂.", "The etchant's parts start together, and the cost of bringing them together from a dilute bath is left out."], "members": [{"member": "Si(NH₂)₃–NHSiH₃", "ωB97M-V": -27.4, "PBE0-D3(BJ)": -22.6, "r²SCAN-D4": -25.5, "LC-ωPBE-D3(BJ)": -26.1, "CCSD(T)": -23.8, "ωB97M-V in C-PCM": -28.6}, {"member": "Si(NHSiH₃)(NH₂)₂–NHSiH₃", "ωB97M-V": -16.5, "PBE0-D3(BJ)": -13.1, "r²SCAN-D4": -15.2, "LC-ωPBE-D3(BJ)": -16.1, "ωB97M-V in C-PCM": -17.8}, {"member": "Si(NHSiH₃)₂(NH₂)–NHSiH₃", "ωB97M-V": -8.0, "PBE0-D3(BJ)": -0.9, "r²SCAN-D4": -5.1, "LC-ωPBE-D3(BJ)": -4.9, "ωB97M-V in C-PCM": -8.2}], "agreement": {"margin": 4.0, "all methods": {"on_each_member's_sign": {"agree": 2, "disagree": 0, "too_close_to_tell": 1}, "on_each_pair's_order": {"agree": 3, "disagree": 0}}, "PBE0-D3(BJ) against ωB97M-V": {"on_each_member's_sign": {"agree": 2, "disagree": 0, "too_close_to_tell": 1}, "on_each_pair's_order": {"agree": 3, "disagree": 0}, "mean_difference": 5.1, "mean_absolute_difference_as_percent_of_the_mean_size": 29.5, "mean_absolute_difference_in_changes_between_members_as_percent_of_their_mean_size": 19.1}, "r²SCAN-D4 against ωB97M-V": {"on_each_member's_sign": {"agree": 3, "disagree": 0}, "on_each_pair's_order": {"agree": 3, "disagree": 0}, "mean_difference": 2.03, "mean_absolute_difference_as_percent_of_the_mean_size": 11.8, "mean_absolute_difference_in_changes_between_members_as_percent_of_their_mean_size": 8.2}, "LC-ωPBE-D3(BJ) against ωB97M-V": {"on_each_member's_sign": {"agree": 3, "disagree": 0}, "on_each_pair's_order": {"agree": 3, "disagree": 0}, "mean_difference": 1.6, "mean_absolute_difference_as_percent_of_the_mean_size": 9.2, "mean_absolute_difference_in_changes_between_members_as_percent_of_their_mean_size": 13.9}, "ωB97M-V in C-PCM against ωB97M-V": {"on_each_member's_sign": {"agree": 3, "disagree": 0}, "on_each_pair's_order": {"agree": 3, "disagree": 0}, "mean_difference": -0.9, "mean_absolute_difference_as_percent_of_the_mean_size": 5.2, "mean_absolute_difference_in_changes_between_members_as_percent_of_their_mean_size": 5.7}}}]}